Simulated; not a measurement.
{"formula": "KCm(NH2)4", "space_group": "C2/c", "property": "orbital make-up of the electronic states", "method": {"name": "r²SCAN, with Löwdin's projections of the states", "program": "our DFT code", "known_error": "In our tests on 61 crystals, our DFT code and VASP agreed within 0.05 eV on a centre and 1 point on a share nine times in ten, but another choice of orbitals often changes a share by 10 to 60% of itself, and typically moves a centre by 0.1 eV, or by 0.3 for an early metal's d and 0.7 for a metal's p."}, "notes": ["Our DFT code projects the states on free atoms' orbitals, made orthogonal by Löwdin's method, and our own script averages over energy, so counts and shares are approximate.", "A shell's centre is the mean energy of the middle 80% of its filled states, over all its element's atoms, and its marks are the means around their 10% and 90% points. Its count includes its share of the bonds, so a formally empty shell has one too.", "What a shell has below the lowest energy that is counted, as in the 2s bands of N, O and F, is left out, so its count can be short.", "Energies are from the valence-band top, and states are counted down to −12 eV, or −17 for K 3p. A shell may have gaps between its marks, so its centre is a mean and needn't be a level. Weight in a distant band can pull a mark far out, and the centre too.", "In reality the 5f states of Cm are much changed by spin–orbit coupling and by correlation, which are left out, so their figures are only a rough guide.", "The shares of the highest filled and the lowest empty state are means over any states that are degenerate with them. Those within 0.3 eV can differ, since a flatter band nearby can outweigh that state.", "The d shell of Cm is wide enough to take in part of the neighbours' states, so its weight in the filled states can be too high.", "The remaining notes are on the crystal's structure and ground state.", "Nearly all the compounds of Cm from which the hull is built are copies of like elements' compounds, so a missing competing phase is likelier than usual.", "The gap in r²SCAN is typically 20 to 30% too narrow, by our tests.", "With spin–orbit coupling a gap in r²SCAN is usually too narrow, so it needn't be nearer the real one than the gap without.", "r²SCAN can choose the wrong magnetic order, or give one to a crystal that really has none."], "caution": "Some of these results are doubtful; see the notes after them.", "values": {"filled_shells": {"K 3p": {"electrons_per_atom": 6.0, "centre_eV": -13.01, "lower_mark_eV": -13.1, "upper_mark_eV": -12.9}, "Cm 6d": {"electrons_per_atom": 1.2, "centre_eV": -2.66, "lower_mark_eV": -5.1, "upper_mark_eV": -0.7}, "Cm 5f": {"electrons_per_atom": 7.1, "centre_eV": -1.08, "lower_mark_eV": -1.9, "upper_mark_eV": -0.3}, "N 2p": {"electrons_per_atom": 4.3, "centre_eV": -3.13, "lower_mark_eV": -6.5, "upper_mark_eV": -0.5}, "H 1s": {"electrons_per_atom": 0.4, "centre_eV": -5.99, "lower_mark_eV": -6.7, "upper_mark_eV": -3.3}}, "shares_within_0.3_eV_of_the_valence_band_top_percent": {"N 2p": 54, "Cm 5f": 39, "Cm 6d": 3, "H 1s": 1, "the rest": 4}, "shares_within_0.3_eV_of_the_conduction_band_bottom_percent": {"H 1s": 19, "N 2p": 6, "Cm 5f": 1, "the rest": 74}, "shares_of_the_highest_filled_state_percent": {"N 2p": 59, "Cm 5f": 34, "Cm 6d": 4, "the rest": 3}, "shares_of_the_lowest_empty_state_percent": {"H 1s": 18, "N 2p": 4, "the rest": 78}}, "structure": {"cell": {"a": 7.331, "b": 16.832, "c": 6.042, "beta": 120.74}, "sites": [["K", "4e", 0, 0.1941, 0.25], ["Cm", "4e", 0, 0.431, 0.25], ["N", "8f", 0.2163, 0.3311, 0.2061], ["N", "8f", 0.2195, 0.453, 0.718], ["H", "8f", 0.1317, 0.0234, 0.1982], ["H", "8f", 0.1358, 0.1533, 0.755], ["H", "8f", 0.1537, 0.3034, 0.0317], ["H", "8f", 0.2211, 0.4166, 0.8543]], "relaxed_in": "r²SCAN", "starting_structure": "a guess, made by putting other elements into another crystal's structure, with its cell estimated from like compounds, by learned potentials and a fit to DFT's volumes"}, "ground_state": {"method": "r²SCAN", "program": "our DFT code", "energy_above_hull_meV_per_atom": 0, "magnetic_order": "antiferromagnetic"}, "notes_on_the_results": {"notes": ["The highest energy at which K 3p holds most of the states is −12.88 eV, and the next band begins 5.90 eV above that.", "The rest of the states lies in shells that aren't named, such as most elements' outer s, or in no orbital, as between the atoms. At the conduction-band bottom it is so large that the named shells are a poor description. Most metals' empty p shells aren't projected on, so their neighbours' counts and shares take in part of that weight."]}, "run_times": {"this_property": ["Our DFT code, r²SCAN single point with density of states (28 atoms, 5×5×5 k-mesh, 11×11×11 k-mesh for the density of states, spin-polarised): 6.6 min on 16 vCPUs (Intel Xeon)."]}}